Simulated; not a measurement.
{"formula": "Rb5Te2Cl2", "space_group": "Cmce", "property": "Bader charges", "method": {"name": "r²SCAN+rVV10, with Bader's analysis of the density", "program": "our DFT code", "known_error": "In our tests on over 100 crystals, our DFT code's and VASP's mean charges of an element differed by 0.01 e in the median, and by about 0.3 e at most, in perchlorates, where our DFT code's match a calculation with all the electrons."}, "notes": ["A Bader charge is not an oxidation state: in a salt it's usually smaller, and in an alloy it also counts how the atoms share the space.", "Our own script averages the atoms' charges, and gives any maximum of the density on a bond between two like atoms of a non-metal or metalloid to those atoms.", "The values leave out spin–orbit coupling.", "The remaining notes are on the crystal's structure and ground state.", "Where the moments lie on non-metals, the gap in r²SCAN+rVV10 can be far narrower than a hybrid functional's.", "r²SCAN+rVV10 can choose the wrong magnetic order, or give one to a crystal that really has none."], "caution": "The crystal's structure or ground state is in some doubt; see the notes after the results.", "structure": {"cell": {"a": 16.718, "b": 9.126, "c": 9.257}, "sites": [["Rb", "4a", 0, 0, 0], ["Rb", "16g", 0.1455, 0.1689, 0.3408], ["Te", "8f", 0, 0.1285, 0.6312], ["Cl", "8d", 0.2017, 0, 0]], "relaxed_in": "r²SCAN+rVV10", "starting_structure": "a guess, made by putting other elements into a known structure and scaling its cell"}, "values": {"mean_charges_e": {"Rb": 0.8, "Te": -1.12, "Cl": -0.88}, "mean_basin_volumes_Å3": {"Rb": 30.0, "Te": 55.6, "Cl": 42.4}}, "ground_state": {"method": "r²SCAN+rVV10", "program": "our DFT code", "energy_above_hull_meV_per_atom": 73, "magnetic_order": "ferromagnetic", "kind_of_order_is_decided_in_this_method": false}, "notes_on_the_results": {"notes": ["The remaining notes are on the crystal's structure and ground state.", "The magnetic order is undecided, since the lowest states are too close to rank with confidence."]}, "run_times": {"this_property": ["Our DFT code, r²SCAN+rVV10 single point with Bader charges (18 atoms, 72 k-points, spin-polarised): 46 s on 16 vCPUs (Intel Xeon)."]}}